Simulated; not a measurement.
{"material": "P4/nmm ZrSiSe(001) on I-42d CdSnAs₂(110)", "family": "metals on semiconductors and insulators", "design": {"substrate": "CdSnAs2", "film": "ZrSiSe", "fit": 1}, "method": "One abrupt interface between two stoichiometric slabs in vacuum, at 0 K, with the film strained to the substrate. Indices are on the axes of each space group's standard setting. Each crystal was relaxed beforehand in r²SCAN+rVV10 in VASP. The learned potential PET-MAD ranked its faces and endings, and with D3 chose the arrangement, and but for magnetic metals and some other magnets set the film's thinning and inner displacements and each slab's far face, which DFT holds as they are. r²SCAN+rVV10 in our DFT code (PAW, 480 eV, dipole correction) relaxed up to 6 Å on each side of the interface, and the same atoms of each slab alone, for up to three pairs of endings. The values are those of the pair with the highest work of separation less the cost of its two cuts, which is the potential's less what the bare slabs gain in DFT. Band edges are those of the unstrained bulk crystals in HSE06, plus any spin–orbit shift from r²SCAN in VASP, lined up by the atoms' potentials in each slab's middle, and followed to the interface along any field there.", "check_against_measurements": {"summary": "The barriers were compared with published measurements on 249 pairs, whatever face was measured and with a pair's two barriers related by its measured gap, and were 0.45 eV off for electrons and 0.53 for holes (root mean square), with the largest misses on wide gaps. Their differences between two substrates under one metal beat predicting none, though for electrons only narrowly without the gaps of over 5 eV, but those between two metals on one substrate didn't: they were 0.44 eV off against 0.38, though 70% of those measured at 0.2 eV or more had the right sign. The works were compared with those of 62 pairs, mostly from liquid drops on ceramics or glass and then raised by 28% (the median by which the solid metals' calculated surface energies exceed their liquids' measured surface tensions), and were 0.76 J/m² too high on average, most of all on nitrides, SiC and diamond, and their differences were worse than predicting none (1.04 against 0.54 J/m²). The dipole is unchecked. Where two metals' barriers were calculated to differ by 0.65 eV or more, the measured difference was typically a third of that, so a ranking of metals is the calculation's, and may not hold in real contacts. The 25 electron barriers that were calculated at 0.6 eV or less, with 1.5 eV or more for holes, were 0.5 eV too low on average. About a fifth of the library was added after this comparison: most of its magnets, ordered alloys and semimetals, every crystal of over 24 atoms, and those with Pr, Nd or a noble gas. Eleven electron barriers with those metals, seven of them Cr's, were then 0.77 eV off, or 0.43 without Cr on BN, which was 2.2 eV too low. Three more were stopped unfinished.", "properties": {"electron barrier": {"bar": "missed, with an error in a change of substrate of 0.63 eV, against a bar of 0.40 and 1.31 for predicting no change", "least_change_taken_as_resolved": "0.65 eV"}, "hole barrier": {"bar": "missed, with an error in a change of substrate of 0.80 eV, against a bar of 0.40 and 1.71 for predicting no change", "least_change_taken_as_resolved": "0.8 eV"}}, "failed": {"a barrier's change between two metals on one substrate": "an error of 0.44 eV, against a bar of 0.40 and 0.38 for predicting no change", "work of separation": "an error in a change of 1.04 J/m², against a bar of 0.45 and 0.54 for predicting no change"}}, "known_limit": "Against measurements of liquid metals on crystals with a gap, this method's works of separation did worse than predicting no change. They are those of ideal, clean faces, and can be many times the measured ones, above all on diamond, SiC and nitrides. Our DFT code often warns that a k-mesh, which is shifted off Γ, lacks the crystal's symmetry. For 107 bulk crystals with that warning, the HSE06 gaps were within 0.1 eV of VASP's. Its effect on the slabs is untested.", "warnings": ["Nothing tests how far the two crystals would react in time, or whether this interface could be grown. Other faces, endings or oxygen contents can give very different values."], "caution": "Some of these results are doubtful; see the notes after them.", "substrate": {"formula": "CdSnAs2", "space_group": "I-42d", "lattice_lengths_A": [6.121, 6.121, 11.989], "face": "(110)", "cells_in_the_ending": 1, "outer_planes_before_relaxing": "CdSnAs₂, CdSnAs₂ at 2.2 Å", "on_the_relaxed_bare_face": "each element's outermost atom lies at a depth of 0.0 Å for As, 0.9 Å for Cd and 0.9 Å for Sn", "hse06_gap_eV": 0.19, "r2scan_rvv10_gap_without_spin_orbit_coupling_eV": 0.05, "spin_orbit_coupling_included": true, "bare_ionisation_energy_eV": 5.1, "bare_electron_affinity_eV": 4.91}, "film": {"formula": "ZrSiSe", "space_group": "P4/nmm", "lattice_lengths_A": [3.61, 3.61, 8.538], "face": "(001)", "cells_in_the_ending": 1, "outer_planes_before_relaxing": "Se, Zr at 1.0 Å", "on_the_relaxed_bare_face": "each element's outermost atom lies at a depth of 0.0 Å for Se, 1.1 Å for Zr and 3.3 Å for Si", "note": "The lattice lengths are the unstrained crystal's, and the bare levels the strained film's.", "bare_work_function_eV": 4.9}, "fit": "8 cells of ZrSiSe(001) on 2 of CdSnAs₂(110), with [010] along [1-11], in 103.8 Å² and 184 atoms; the film is strained by +4.1% and −4.3% in the plane and +0.5% along its normal", "values": {"electron_barrier_eV": -0.09, "hole_barrier_eV": 0.28, "work_of_separation_J_per_m2": 0.27, "shortest_distance_across_A": 3.3, "interface_dipole_eV": 0.09}, "standard_errors": {"electron_barrier_eV": 0.2, "hole_barrier_eV": 0.2, "interface_dipole_eV": 0.2}, "definitions": {"electron_barrier_eV": "The substrate's conduction edge less the Fermi level.", "hole_barrier_eV": "The Fermi level less the substrate's valence edge.", "work_of_separation_J_per_m2": "The energy to part the interface into two relaxed slabs, with the film still strained.", "shortest_distance_across_A": "The shortest distance between an atom of the substrate and one of the film.", "interface_dipole_eV": "How far joining raises the film's levels against the substrate's, from where a common vacuum level puts them.", "standard_errors": "Rough allowances for tied endings, a field in a slab, charge in r²SCAN's bands or a semimetal's gap on the k-mesh. They aren't statistical, and leave out the method's own error."}, "search": ["the learned potential PET-MAD, with D3's dispersion, relaxed 32 placings, and has a work of separation of 0.28 J/m² for this one", "CdSnAs₂ ends, before relaxing and in one cell of its face, in CdSnAs₂, CdSnAs₂ at 2.2 Å", "ZrSiSe ends, before relaxing and in one cell of its face, in Se, Zr at 1.0 Å"], "other_endings": [], "bonding": "shortest distance across 3.30 Å (Se–As, the film's atom first); contacts within 1.17 times their covalent radii and 0.7 Å of both atoms' shortest: none", "structure": {"cell_A": [[7.394, 0.0, 0.0], [2.741, 14.036, 0.0], [0.0, 0.0, 53.76]], "symbols": "As Cd Sn As As Cd Sn As As Cd Sn As As Cd Sn As As Cd Sn As As Cd Sn As As Cd Sn As As Cd Sn As As Cd Sn As As Cd Sn As As Cd Sn As As Cd Sn As As Cd Sn As As Cd Sn As As Cd Sn As As Cd Sn As As Cd Sn As As Cd Sn As As Cd Sn As As Cd Sn As As Cd Sn As As Cd Sn As Se Zr Si Si Zr Se Se Zr Si Si Zr Se Se Zr Si Si Zr Se Se Zr Si Si Zr Se Se Zr Si Si Zr Se Se Zr Si Si Zr Se Se Zr Si Si Zr Se Se Zr Si Si Zr Se Se Zr Si Si Zr Se Se Zr Si Si Zr Se Se Zr Si Si Zr Se Se Zr Si Si Zr Se Se Zr Si Si Zr Se Se Zr Si Si Zr Se Se Zr Si Si Zr Se Se Zr Si Si Zr Se", "substrate_atoms": 88, "positions_from_the_learned_potential_A": [[2.46, 6.3, 6.76], [2.22, 3.85, 7.62], [4.64, 7.2, 7.62], [7.24, 2.71, 7.03], [6.32, 6.18, 9.31], [1.46, 6.98, 9.15], [6.2, 3.55, 9.28], [3.75, 2.62, 9.35], [7.42, 2.66, 11.45], [5.05, 7.03, 11.5], [2.51, 3.5, 11.48], [2.56, 6.13, 11.45], [3.74, 2.62, 13.61], [6.23, 3.51, 13.63], [1.37, 7.02, 13.63], [6.29, 6.16, 13.65], [2.6, 6.16, 15.78], [2.53, 3.51, 15.8], [5.07, 7.02, 15.8], [7.43, 2.62, 15.82], [6.27, 6.13, 17.94], [1.37, 7.02, 17.96], [6.23, 3.51, 17.96], [3.76, 2.65, 17.98], [7.46, 2.65, 20.1], [5.07, 7.02, 20.12], [2.53, 3.51, 20.12], [2.57, 6.13, 20.14], [3.74, 2.62, 22.27], [6.23, 3.51, 22.29], [1.37, 7.02, 22.29], [6.29, 6.16, 22.31], [2.58, 6.18, 24.47], [2.5, 3.53, 24.41], [5.07, 7.03, 24.45], [7.41, 2.64, 24.46], [6.27, 6.13, 26.6], [1.41, 6.92, 26.76], [6.17, 3.51, 26.62], [3.7, 2.6, 26.6], [7.28, 2.77, 28.87], [7.04, 0.16, 28.39], [2.23, 3.81, 28.35], [2.37, 6.19, 29.15], [7.53, 13.32, 6.76], [7.29, 10.86, 7.62], [6.97, 0.18, 7.62], [4.92, 9.73, 7.03], [4.0, 13.2, 9.31], [6.53, 14.0, 9.15], [3.87, 10.57, 9.28], [8.81, 9.63, 9.35], [5.09, 9.68, 11.45], [7.38, 0.01, 11.5], [7.58, 10.52, 11.48], [7.63, 13.15, 11.45], [8.8, 9.63, 13.61], [3.9, 10.53, 13.63], [6.44, 14.04, 13.63], [3.97, 13.18, 13.65], [7.66, 13.18, 15.78], [7.6, 10.53, 15.8], [2.74, 14.04, 15.8], [5.11, 9.63, 15.82], [3.94, 13.14, 17.94], [6.44, 14.04, 17.96], [3.9, 10.53, 17.96], [8.83, 9.67, 17.98], [5.13, 9.67, 20.1], [2.74, 14.04, 20.12], [7.6, 10.53, 20.12], [7.64, 13.14, 20.14], [8.8, 9.63, 22.27], [3.9, 10.53, 22.29], [6.44, 14.04, 22.29], [3.97, 13.18, 22.31], [7.66, 13.17, 24.44], [7.61, 10.52, 24.44], [0.0, 0.01, 24.45], [5.12, 9.66, 24.45], [3.97, 13.16, 26.58], [6.5, 13.98, 26.69], [3.91, 10.53, 26.62], [8.86, 9.57, 26.61], [5.06, 9.78, 28.86], [4.68, 7.17, 28.4], [7.35, 10.85, 28.27], [7.45, 13.24, 29.04], [6.34, 2.6, 47.0], [0.91, 0.84, 45.85], [6.45, 0.84, 43.72], [0.79, 2.6, 43.69], [6.34, 2.6, 41.56], [0.91, 0.84, 40.51], [6.34, 2.6, 38.33], [0.91, 0.84, 37.29], [6.45, 0.84, 35.15], [0.79, 2.59, 35.13], [6.33, 2.6, 33.0], [0.91, 0.83, 31.83], [2.64, 2.6, 47.0], [4.61, 0.84, 45.85], [2.76, 0.84, 43.72], [4.49, 2.6, 43.69], [2.64, 2.6, 41.56], [4.61, 0.84, 40.51], [2.64, 2.6, 38.33], [4.61, 0.84, 37.29], [2.76, 0.84, 35.14], [4.49, 2.6, 35.13], [2.64, 2.6, 32.99], [4.6, 0.86, 31.88], [2.4, 6.11, 47.0], [4.37, 4.35, 45.85], [2.52, 4.35, 43.72], [4.25, 6.11, 43.69], [2.4, 6.11, 41.56], [4.37, 4.35, 40.51], [2.4, 6.11, 38.33], [4.37, 4.35, 37.29], [2.52, 4.35, 35.14], [4.25, 6.1, 35.12], [2.4, 6.11, 32.97], [4.38, 4.34, 31.84], [6.1, 6.11, 47.0], [8.06, 4.35, 45.85], [6.21, 4.35, 43.72], [7.94, 6.11, 43.69], [6.1, 6.11, 41.56], [8.06, 4.35, 40.51], [6.1, 6.11, 38.33], [8.06, 4.35, 37.29], [6.21, 4.35, 35.15], [7.95, 6.11, 35.12], [6.1, 6.11, 32.99], [8.06, 4.35, 31.9], [2.16, 9.62, 47.0], [4.13, 7.86, 45.85], [2.28, 7.86, 43.72], [4.01, 9.62, 43.69], [2.16, 9.62, 41.56], [4.13, 7.86, 40.51], [2.16, 9.62, 38.33], [4.13, 7.86, 37.29], [2.28, 7.86, 35.14], [4.01, 9.61, 35.13], [2.16, 9.62, 33.0], [4.15, 7.87, 31.87], [5.86, 9.62, 47.0], [7.83, 7.86, 45.85], [5.98, 7.86, 43.72], [7.7, 9.62, 43.69], [5.86, 9.62, 41.56], [7.83, 7.86, 40.51], [5.86, 9.62, 38.33], [7.83, 7.86, 37.29], [5.98, 7.86, 35.15], [7.7, 9.61, 35.13], [5.86, 9.62, 33.01], [7.81, 7.88, 31.83], [9.32, 13.13, 47.0], [3.89, 11.37, 45.85], [9.43, 11.37, 43.72], [3.77, 13.13, 43.69], [9.32, 13.13, 41.56], [3.89, 11.37, 40.51], [9.32, 13.12, 38.33], [3.89, 11.37, 37.29], [9.43, 11.37, 35.15], [3.77, 13.12, 35.13], [9.32, 13.13, 33.0], [3.87, 11.38, 31.86], [5.62, 13.13, 47.0], [7.59, 11.37, 45.85], [5.74, 11.37, 43.72], [7.47, 13.13, 43.69], [5.62, 13.13, 41.56], [7.59, 11.37, 40.51], [5.62, 13.12, 38.33], [7.59, 11.37, 37.29], [5.73, 11.37, 35.15], [7.47, 13.12, 35.13], [5.61, 13.12, 32.99], [7.59, 11.35, 31.9]], "relaxed_positions_A": [[2.46, 6.3, 6.76], [2.22, 3.85, 7.62], [4.64, 7.2, 7.62], [7.24, 2.71, 7.03], [6.32, 6.18, 9.31], [1.46, 6.98, 9.15], [6.2, 3.55, 9.28], [3.75, 2.62, 9.35], [7.42, 2.66, 11.45], [5.05, 7.03, 11.5], [2.51, 3.5, 11.48], [2.56, 6.13, 11.45], [3.74, 2.62, 13.61], [6.23, 3.51, 13.63], [1.37, 7.02, 13.63], [6.29, 6.16, 13.65], [2.6, 6.16, 15.78], [2.53, 3.51, 15.8], [5.07, 7.02, 15.8], [7.43, 2.62, 15.82], [6.27, 6.13, 17.94], [1.37, 7.02, 17.96], [6.23, 3.51, 17.96], [3.76, 2.65, 17.98], [7.46, 2.65, 20.1], [5.07, 7.02, 20.12], [2.53, 3.51, 20.12], [2.57, 6.13, 20.14], [3.74, 2.62, 22.27], [6.23, 3.51, 22.29], [1.37, 7.02, 22.29], [6.29, 6.16, 22.31], [2.59, 6.18, 24.46], [2.48, 3.53, 24.41], [5.07, 7.03, 24.44], [7.39, 2.62, 24.47], [6.29, 6.13, 26.57], [1.44, 6.89, 26.78], [6.16, 3.52, 26.61], [3.7, 2.59, 26.6], [7.26, 2.78, 28.86], [7.0, 0.19, 28.36], [2.2, 3.82, 28.31], [2.41, 6.18, 29.17], [7.53, 13.32, 6.76], [7.29, 10.86, 7.62], [6.97, 0.18, 7.62], [4.92, 9.73, 7.03], [4.0, 13.2, 9.31], [6.53, 14.0, 9.15], [3.87, 10.57, 9.28], [8.81, 9.63, 9.35], [5.09, 9.68, 11.45], [7.38, 0.01, 11.5], [7.58, 10.52, 11.48], [7.63, 13.15, 11.45], [8.8, 9.63, 13.61], [3.9, 10.53, 13.63], [6.44, 14.04, 13.63], [3.97, 13.18, 13.65], [7.66, 13.18, 15.78], [7.6, 10.53, 15.8], [2.74, 14.04, 15.8], [5.11, 9.63, 15.82], [3.94, 13.14, 17.94], [6.44, 14.04, 17.96], [3.9, 10.53, 17.96], [8.83, 9.67, 17.98], [5.13, 9.67, 20.1], [2.74, 14.04, 20.12], [7.6, 10.53, 20.12], [7.64, 13.14, 20.14], [8.8, 9.63, 22.27], [3.9, 10.53, 22.29], [6.44, 14.04, 22.29], [3.97, 13.18, 22.31], [7.67, 13.17, 24.43], [7.6, 10.51, 24.45], [0.0, 0.01, 24.44], [5.1, 9.65, 24.47], [3.96, 13.17, 26.58], [6.5, 13.96, 26.67], [3.91, 10.54, 26.63], [8.87, 9.55, 26.61], [5.07, 9.77, 28.85], [4.68, 7.18, 28.36], [7.34, 10.86, 28.23], [7.42, 13.24, 29.04], [6.33, 2.6, 47.02], [0.91, 0.85, 45.88], [6.45, 0.85, 43.75], [0.79, 2.6, 43.72], [6.33, 2.6, 41.58], [0.91, 0.85, 40.54], [6.33, 2.6, 38.36], [0.91, 0.85, 37.31], [6.45, 0.85, 35.16], [0.79, 2.6, 35.14], [6.33, 2.6, 33.01], [0.91, 0.84, 31.84], [2.64, 2.6, 47.02], [4.6, 0.85, 45.88], [2.75, 0.85, 43.75], [4.48, 2.6, 43.72], [2.64, 2.6, 41.58], [4.6, 0.85, 40.54], [2.64, 2.6, 38.36], [4.6, 0.85, 37.31], [2.76, 0.85, 35.16], [4.49, 2.6, 35.14], [2.64, 2.61, 33.0], [4.6, 0.88, 31.88], [2.4, 6.11, 47.02], [4.37, 4.36, 45.88], [2.52, 4.36, 43.75], [4.24, 6.11, 43.72], [2.4, 6.11, 41.58], [4.37, 4.36, 40.54], [2.4, 6.11, 38.36], [4.37, 4.36, 37.31], [2.52, 4.36, 35.16], [4.25, 6.11, 35.14], [2.4, 6.11, 32.98], [4.38, 4.34, 31.86], [6.09, 6.11, 47.02], [8.06, 4.36, 45.88], [6.21, 4.36, 43.75], [7.94, 6.11, 43.72], [6.09, 6.11, 41.58], [8.06, 4.36, 40.54], [6.09, 6.11, 38.36], [8.06, 4.36, 37.31], [6.22, 4.36, 35.16], [7.95, 6.11, 35.14], [6.1, 6.11, 32.99], [8.07, 4.35, 31.9], [2.16, 9.62, 47.02], [4.13, 7.87, 45.88], [2.28, 7.87, 43.75], [4.0, 9.62, 43.72], [2.16, 9.62, 41.58], [4.13, 7.87, 40.54], [2.16, 9.62, 38.36], [4.13, 7.87, 37.31], [2.28, 7.86, 35.15], [4.01, 9.62, 35.14], [2.16, 9.62, 33.0], [4.14, 7.87, 31.86], [5.86, 9.62, 47.02], [7.82, 7.87, 45.88], [5.97, 7.87, 43.75], [7.7, 9.62, 43.72], [5.86, 9.62, 41.58], [7.82, 7.87, 40.54], [5.86, 9.62, 38.36], [7.82, 7.87, 37.31], [5.98, 7.86, 35.16], [7.7, 9.62, 35.15], [5.85, 9.62, 33.01], [7.81, 7.89, 31.85], [9.31, 13.13, 47.02], [3.89, 11.38, 45.88], [9.43, 11.37, 43.75], [3.77, 13.13, 43.72], [9.31, 13.13, 41.58], [3.89, 11.38, 40.54], [9.31, 13.13, 38.36], [3.89, 11.37, 37.31], [9.43, 11.37, 35.16], [3.77, 13.13, 35.14], [9.32, 13.13, 33.0], [3.87, 11.4, 31.87], [5.62, 13.13, 47.02], [7.58, 11.38, 45.88], [5.73, 11.37, 43.75], [7.46, 13.13, 43.72], [5.62, 13.13, 41.58], [7.58, 11.38, 40.54], [5.62, 13.13, 38.36], [7.58, 11.37, 37.31], [5.73, 11.38, 35.16], [7.46, 13.13, 35.14], [5.61, 13.13, 33.0], [7.59, 11.34, 31.9]], "largest_force_eV_per_A": 0.027}, "notes_on_the_results": {"warnings": ["r²SCAN inverts CdSnAs₂'s bands, at least with spin–orbit coupling, so its shifts are those of its p and s levels at Γ, which were told apart once beforehand. Its edges are less sure for that.", "The Fermi level has reached r²SCAN's own conduction band, whose carriers hold it back, so the barriers are less sure. The edges are read just behind the relaxed atoms.", "A negative barrier's size isn't reliable, since the edges were corrected after the charge had settled, and the k-mesh misses the band's extremum. It means that there is little or no barrier, and that the other is about the gap.", "ZrSiSe has few states at its Fermi level, which its faces, strain or doping can therefore move, and it's calculated without spin–orbit coupling."]}, "run_times": ["structure search with the learned potential PET-MAD and D3 (184 atoms): 340 s on 16 vCPUs (AMD EPYC).", "r²SCAN+rVV10 potentials and edges of a bulk crystal in our DFT code (8 atoms): 7 s on 16 vCPUs (AMD EPYC).", "HSE06 band edges of a bulk crystal in our DFT code (8 atoms): 13 s on 16 vCPUs (AMD EPYC).", "r²SCAN+rVV10 relaxation of a slab in our DFT code, 3 runs (88 to 184 atoms): 126 to 962 s each on 16 vCPUs (Intel Xeon).", "r²SCAN+rVV10 single point of a slab in our DFT code (184 atoms): 1,187 s on 60 vCPUs (Intel Xeon).", "r²SCAN+rVV10 single point of a slab in our DFT code, 2 runs (88 to 96 atoms): 187 to 236 s each on 16 vCPUs (AMD EPYC, Intel Xeon)."]}